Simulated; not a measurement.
{"reaction": "BBr3 + SiHCl3 → BBr2SiCl3 + HBr", "what": "Silylation in the gas: the SiCl3 of SiHCl3 takes the place of Br on B, and that leaves with its H.", "about": "One reaction of two uncharged molecules in the gas. The first is a precursor for atomic layer or chemical vapour deposition, a fragment of one or the product of its earlier exchanges, and the other a co-reactant, etchant, by-product or radical that it may meet. Such reactions run where doses overlap, and are only analogues of those on a surface. The reaction was listed by rule, so the same pair may react faster in another way, and its molecules may never have been made. Each is taken as a monomer, though some, such as BH3 and many of Al's, dimerise. Formulas show which atoms are joined, and no multiple bonds.", "method": {"program": "PySCF 2.15.1, in Gaussian basis sets with density fitting. Elements beyond Kr have scalar-relativistic core potentials, and lighter ones no relativity.", "search": "The learned potential OrbMol-v2 searched each molecule's shapes, conformers and spins. It sought the path from random guesses with the bonds half made, and by drawing the free molecules together, and followed each saddle down on both sides. Isomers of one complex are taken to interconvert freely.", "structures": "The lowest few forms of each molecule and the lowest path's saddles were relaxed in ωB97X-D3(BJ), in def2-TZVP with def2-SVP on C and H. So were that path's intermediates, and the reactants' complex and the deepest one where the potential binds them by over 34 kJ/mol, in one whole spin. That functional also gave the harmonic vibrations (by finite differences), the dipoles, the Mayer bond orders and the Hirshfeld charges, whose free atoms are spherical, spin-restricted Hartree–Fock ones.", "energies": "Single points on those structures in def2-TZVPD, with no counterpoise correction. ωB97M-V is the main method, and each molecule has the spin that is lowest in it. Open shells are unrestricted, and so is a singlet saddle, pair's complex or molecule with a partly filled d shell, where ωB97X-D3(BJ) finds that lower. Those states were tested for stability only in that functional, from which the others start. The d⁰ molecules of Cr, Ru and Os were tested too, unless a doubt says otherwise, but are taken as open shells only where all four functionals prefer that by 8 kJ/mol or more, since exact exchange favours it. Other singlet molecules are restricted and untested. r²SCAN has no exact exchange, and usually puts barriers too low. Spin–orbit coupling is left out, but for the levels of free O, OH and halogen atoms, which are from separate first-order PBE0 runs in our DFT code.", "CCSD(T)": "On restricted Hartree–Fock orbitals with a frozen core, in def2-TZVPP, plus MP2's change on going to def2-QZVPP. It isn't extrapolated to a complete basis. Transition metals' outer s and p shells, and the d shells of Ga to Br and In to I, are correlated in these valence bases with no counterpoise correction, which overbinds their saddles and complexes (by up to 26 kJ/mol, or 39%, in a few tests in MP2).", "thermal_terms": "Ideal gases at 1 bar, of rigid rotors with unscaled harmonic vibrations, each in one conformer. The entropy of modes under about 100 cm⁻¹ is damped by Grimme's formula. All the methods share these terms.", "rates": "Transition-state theory from the free reactants over each saddle, with Eckart's tunnelling. That is in series with their meeting, as hard spheres 5 Å across, and with the products' parting, by detailed balance with such a meeting (or for a single product, with its falling apart at kT/h). They're forward rates, in the limit of high pressure, with any complex in a steady state. An error of 10 kJ/mol changes one eightfold at 300 °C. The shared entropies' error can be tenfold too, and isn't in the spread."}, "known_errors": ["Against measurements on small molecules, ωB97M-V missed three of our five marks. Its reaction enthalpies are off by 7 kJ/mol on average (8%) in 27 cases with no transition metal, which passed, and by 20 (24%) in 14 with one, which missed. Its 16 rates of abstraction are off threefold on average, which passed. Its 12 other rates are off twentyfold, and their changes between like cases by 106%, which missed. The worst are its only two of transition metals: Ti(NMe2)4 with NH3 is ten million times too slow, for no known reason, and Fe(CO)4 with H2, which changes spin, 20,000 times too fast. Its 20 activation energies are off by 7 kJ/mol (42%), which missed. In that order CCSD(T), which lacks that Ti case, is off by 6%, 16%, elevenfold, eightfold and 21%. Four more cases have no calculated rate. Nearly all the rates are of silanes and germanes, and none is of Mo, W, Ru, Rh or Ir, nor of an exchange between centres, a silylation, an addition to an oxo or a transfer of O.", "In 47 random cases with a rate, most of them small, a separate search from other random starts gave one over ten times higher in 1 (2%), by 300,000 times, and over ten times lower in 2.", "DFT refines only the potential's lowest saddle for a stage, unless that fails. "], "molecules": {"BBr3": {"spin": "singlet", "reacting_bonds": ["B–Br 1.89 Å, order 1.38"], "charges_e": ["B +0.09"], "dipole_D": 0.0, "symmetry_number": 6}, "SiHCl3": {"spin": "singlet", "reacting_bonds": ["H–Si 1.47 Å, order 0.94"], "dipole_D": 0.83, "symmetry_number": 3}, "BBr2SiCl3": {"spin": "singlet", "reacting_bonds": ["B–Si 2.00 Å, order 0.91"], "charges_e": ["B +0.01"], "dipole_D": 1.04, "symmetry_number": 2}, "HBr": {"spin": "singlet", "reacting_bonds": ["H–Br 1.42 Å, order 0.99"], "dipole_D": 0.95, "symmetry_number": 1}}, "reaction_enthalpy_at_298_K_kJ_mol": {"ωB97M-V": 74.3, "PW6B95-D3(BJ)": 71.9, "PBE0-D3(BJ)": 67.5, "r²SCAN-D4": 73.1, "CCSD(T)": 72.3, "range": "6.8 kJ/mol, 9% of their mean size", "signs": "agree"}, "of_which_zero_point_kJ_mol": -6.6, "reaction_entropy_at_298_K_J_mol_K": -6.9, "ωB97M-V_reaction_free_energy_at_1_bar_kJ_mol": {"100 °C": 77.7, "200 °C": 79.5, "300 °C": 81.3, "400 °C": 83.2}, "paths": [{"whole_spin": "singlet", "tries": 192, "path": "The lowest found. A lower one may exist.", "stages": [{"saddle_between": "the reactants' complex and the products' complex, by descents in DFT", "imaginary_mode_cm-1": "692i", "enthalpy_over_the_free_reactants_at_298_K_kJ_mol": {"ωB97M-V": 160.6, "PW6B95-D3(BJ)": 148.6, "PBE0-D3(BJ)": 131.7, "r²SCAN-D4": 137.8, "CCSD(T)": 159.6, "range": "28.9 kJ/mol, 20% of their mean size", "signs": "agree"}, "of_which_zero_point_kJ_mol": -5.6, "entropy_at_298_K_J_mol_K": -165.4, "parting": ["B–Br 2.29 Å, order 0.67", "H–Si 1.94 Å, order 0.20"], "forming": ["B–Si 2.10 Å, order 0.69", "H–Br 1.62 Å, order 0.48"], "other_bonds_between_the_two": ["B–H 1.42 Å, order 0.23"], "charge_on_the_first_reactants_atoms_e": -0.1, "structure_Å": "Br 0.00 0.00 0.00; B 1.55 -1.04 -1.32; Br 2.15 -2.60 -0.35; Br 2.79 0.31 -1.90; Cl -0.87 -3.10 -2.61; Si 0.57 -1.75 -3.04; H 0.16 -0.79 -1.41; Cl 2.06 -2.63 -4.08; Cl -0.23 -0.24 -4.13"}]}], "rates": {"°C": [100, 200, 300, 400], "log10_rate_constant_cm3_per_molecule_and_s": {"ωB97M-V": [-37.5, -32.8, -29.7, -27.4], "PW6B95-D3(BJ)": [-35.9, -31.5, -28.6, -26.5], "PBE0-D3(BJ)": [-33.5, -29.6, -27.0, -25.2], "r²SCAN-D4": [-34.4, -30.3, -27.6, -25.7], "CCSD(T)": [-37.4, -32.7, -29.6, -27.3], "range": [4.0, 3.2, 2.7, 2.2]}, "ωB97M-V_log10_chance_per_collision": [-27.9, -23.2, -20.1, -17.9], "ωB97M-V_limited_at_300_°C_by": "a saddle", "ωB97M-V_tunnelling_factor_at_the_highest_saddle": [1.4, 1.2, 1.1, 1.1]}, "run_times": ["search over shapes, conformers and spins, with the learned potential OrbMol-v2, 4 runs (2 to 7 atoms): 14 to 20 s each on 4 vCPUs (AMD EPYC, Intel Xeon).", "ωB97X-D3(BJ) relaxations and vibrations, and single points in four functionals, in PySCF, 3 runs (4 to 7 atoms): 83 to 672 s each on 8 vCPUs (AMD EPYC, Intel Xeon).", "ωB97X-D3(BJ) relaxations and vibrations, and single points in four functionals, in PySCF (2 atoms): 10 s on 4 vCPUs (AMD EPYC).", "search for a reaction's path, with the learned potential OrbMol-v2, 2 runs (9 atoms): 238 to 307 s each on 16 vCPUs (AMD EPYC).", "ωB97X-D3(BJ) saddle search and vibrations, and single points in four functionals, in PySCF (9 atoms): 3,694 s on 16 vCPUs (AMD EPYC).", "CCSD(T) in a triple-zeta basis, and MP2 in that and a quadruple-zeta one, in PySCF (9 atoms): 2,402 s on 32 vCPUs (Intel Xeon).", "CCSD(T) in a triple-zeta basis, and MP2 in that and a quadruple-zeta one, in PySCF (4 atoms): 186 s on 8 vCPUs (AMD EPYC).", "CCSD(T) in a triple-zeta basis, and MP2 in that and a quadruple-zeta one, in PySCF, 2 runs (2 to 5 atoms): 6 to 143 s each on 4 vCPUs (AMD EPYC).", "CCSD(T) in a triple-zeta basis, and MP2 in that and a quadruple-zeta one, in PySCF (7 atoms): 1,214 s on 16 vCPUs (AMD EPYC)."]}